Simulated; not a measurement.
{"formula": "AlTe", "space_group": "R-3m", "property": "effective masses", "method": {"name": "r²SCAN+rVV10 without spin–orbit coupling or phonons, as the bare bands' conductivity masses, averaged over each edge's carriers at 300 K", "program": "The DFT code and BoltzTraP2 26.3.1", "known_error": "In our tests against HSE06 with spin–orbit coupling, r²SCAN's mean masses were 8% off for the electrons of 12 semiconductors and 13% off for the holes of nine, which were mostly too light."}, "notes": ["A carrier's mass is the harmonic mean over directions.", "The distance to the next band is the least at one k-point, among the states within 0.1 eV of the edge.", "Spin–orbit coupling on its heavy atoms can change the masses markedly.", "Coordinates of k are in the reciprocal axes of the conventional cell.", "The remaining notes are on the crystal's structure and ground state.", "The gap in r²SCAN+rVV10 is typically 20 to 30% too narrow, by our tests."], "values": {"electron_mass_mₑ": 0.42, "electron_masses_by_direction_mₑ": {"in the ab plane": 0.52, "along c": 0.3}, "electron_density_of_states_mass_mₑ": 1.4, "effective_density_of_conduction_states_at_300_K_per_cm3": 4.2e+19, "conduction_bottom_at": "zone-boundary point k = (0, 0.5, 1)", "distance_to_the_next_conduction_band_eV": 0.44, "hole_mass_mₑ": 0.4, "hole_masses_by_direction_mₑ": {"in the ab plane": 1.3, "along c": 0.17}, "hole_density_of_states_mass_mₑ": 0.66, "effective_density_of_valence_states_at_300_K_per_cm3": 1.3e+19, "valence_top_at": "zone-boundary point k = (0, 0, 1.5)", "distance_to_the_next_valence_band_eV": 1.23}, "structure": {"cell": {"a": 4.095, "c": 25.916}, "sites": [["Al", "6c", 0, 0, 0.0492], ["Te", "6c", 0, 0, 0.2356]], "relaxed_in": "r²SCAN+rVV10", "starting_structure": "a guess, made by putting other elements into a known structure and scaling its cell"}, "ground_state": {"method": "r²SCAN+rVV10", "program": "dft", "energy_above_hull_meV_per_atom": 4, "magnetic_order": "none"}, "run_times": {"this_property": ["r²SCAN+rVV10 single point with band energies, 4 runs (4 atoms, 100 k-points): from 7 s (bands at 50 k-points) to 24 s (bands at 254 k-points) on 4 vCPUs (Intel Xeon), summing to 61 s.", "r²SCAN+rVV10 single point with band energies, 2 runs (4 atoms, 100 k-points, bands at 320 k-points): 5 to 8 s each on 16 vCPUs (Intel Xeon).", "BoltzTraP2, band interpolation and Boltzmann transport (4 atoms, 3 bands, 707 irreducible k-points): 22 s on 4 vCPUs (AMD EPYC).", "Together these used 9.0 vCPU-minutes."]}}